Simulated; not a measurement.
{"material": "amorphous Sr₅₈Si₃₇Ta₅ oxynitride with 34% N", "family": "silicate, aluminate and oxynitride glasses", "design": {"Al": 0, "Mg": 0, "Sr": 58, "La": 0, "Y": 0, "Sc": 0, "Ta": 5, "Ti": 0, "nitrogen": 34}, "nominal_atomic_percent": {"Sr": 25.95, "Si": 16.55, "Ta": 2.24, "O": 36.47, "N": 18.79}, "method": "One small cell of this glass, which a learned potential quenched from the melt. r²SCAN in the DFT code relaxed the atoms without spin, in a cell whose volume the potential had set, and HSE06 was run on the result. A gap lies between a cell's highest filled and lowest empty levels at Γ, so tail and defect states count. The formation energy is from the elements' crystals and O₂ and N₂ molecules, with no correction. The quench is many orders of magnitude faster than any real melt's, and the glass has no hydrogen or pores, so a deposited film may be denser or lighter. This composition may crystallise, unmix or lose nitrogen when it is really melted.", "check_against_measurements": "None of these values has been checked against measurements.", "atoms_in_the_cell": {"N": 16, "O": 30, "Si": 14, "Sr": 21, "Ta": 2}, "shows_crystalline_order": false, "formation_energy_ev_per_atom": -2.433, "r2scan_gap_ev": 2.452, "hse06_gap_ev": 3.222, "relaxation": {"converged": true, "steps": 8, "energy_change_ev": -0.182, "largest_force_left_ev_per_angstrom": 0.047}, "structure_from_the_learned_potential": {"cubic_cell_side_angstrom": 10.957, "positions_angstrom": {"N": [[7.95, 8.287, 6.762], [8.586, 5.41, 6.918], [7.323, 9.239, 4.163], [2.225, 9.869, 0.055], [4.902, 10.585, 10.66], [1.697, 0.776, 2.11], [6.033, 8.756, 1.555], [10.758, 0.287, 10.942], [3.175, 0.692, 4.669], [4.797, 6.199, 0.616], [1.543, 8.694, 6.294], [1.906, 2.876, 4.016], [10.23, 7.092, 5.4], [3.988, 4.251, 3.107], [7.815, 2.67, 7.789], [5.992, 6.777, 3.199]], "O": [[10.519, 2.987, 7.416], [1.261, 5.809, 6.76], [3.514, 7.851, 2.347], [4.382, 3.155, 10.955], [6.58, 8.316, 9.861], [8.459, 7.659, 2.169], [2.594, 3.603, 7.703], [5.146, 1.569, 2.868], [6.251, 4.861, 8.195], [9.604, 0.533, 7.32], [2.646, 5.944, 8.965], [0.213, 6.132, 0.412], [8.562, 4.624, 9.588], [5.213, 2.822, 5.541], [5.337, 8.014, 5.943], [2.891, 0.461, 8.775], [1.841, 4.305, 1.538], [3.915, 5.646, 6.582], [9.04, 2.323, 5.277], [0.347, 9.295, 1.976], [0.115, 3.526, 10.807], [10.247, 4.498, 2.313], [1.576, 5.591, 3.823], [0.383, 0.703, 4.573], [6.272, 10.404, 6.389], [3.525, 8.872, 8.936], [6.696, 4.069, 1.324], [8.148, 1.096, 2.39], [7.488, 10.545, 10.771], [10.398, 7.477, 7.865]], "Si": [[5.004, 7.325, 1.916], [2.668, 5.217, 7.518], [3.444, 10.221, 9.867], [9.185, 2.121, 6.898], [1.737, 1.097, 3.771], [6.715, 8.917, 5.742], [0.57, 7.368, 6.52], [9.057, 7.028, 6.701], [7.836, 4.402, 8.116], [0.971, 10.527, 1.042], [2.263, 4.309, 3.157], [0.269, 4.627, 1.029], [7.061, 8.107, 2.926], [6.198, 9.495, 10.925]], "Sr": [[9.009, 10.035, 1.522], [6.166, 5.4, 5.497], [10.723, 7.092, 2.827], [5.037, 6.997, 8.509], [3.247, 7.138, 4.721], [10.124, 2.117, 2.809], [1.486, 1.732, 6.749], [10.858, 5.192, 8.916], [2.134, 2.093, 10.808], [7.658, 6.138, 0.324], [9.437, 2.1, 9.877], [7.032, 1.01, 4.527], [3.874, 10.31, 2.202], [10.514, 4.524, 5.262], [0.642, 9.739, 8.933], [6.416, 1.595, 0.832], [2.433, 7.264, 0.072], [3.756, 9.932, 6.661], [10.045, 9.799, 5.34], [5.026, 2.839, 8.073], [7.674, 10.202, 8.337]], "Ta": [[4.07, 2.406, 4.142], [4.895, 4.412, 1.298]]}}, "structure_relaxed_by_dft": {"cubic_cell_side_angstrom": 10.957, "positions_angstrom": {"N": [[7.967, 8.271, 6.743], [8.634, 5.382, 6.922], [7.323, 9.272, 4.185], [2.202, 9.829, 0.075], [4.863, 10.623, 10.658], [1.663, 0.774, 2.093], [6.065, 8.784, 1.534], [10.744, 0.223, 10.917], [3.146, 0.693, 4.672], [4.83, 6.239, 0.612], [1.546, 8.7, 6.331], [1.906, 2.87, 4.009], [10.238, 7.11, 5.395], [4.0, 4.216, 3.111], [7.851, 2.661, 7.846], [5.975, 6.824, 3.231]], "O": [[10.536, 2.998, 7.414], [1.257, 5.808, 6.769], [3.526, 7.888, 2.325], [4.373, 3.177, 0.005], [6.559, 8.38, 9.828], [8.468, 7.674, 2.211], [2.616, 3.574, 7.608], [5.147, 1.521, 2.896], [6.251, 4.855, 8.13], [9.62, 0.543, 7.295], [2.68, 5.871, 8.948], [0.257, 6.124, 0.384], [8.534, 4.659, 9.592], [5.252, 2.774, 5.551], [5.326, 8.038, 5.951], [2.825, 0.419, 8.778], [1.859, 4.288, 1.522], [3.92, 5.642, 6.544], [9.034, 2.355, 5.288], [0.292, 9.329, 2.032], [0.087, 3.508, 10.832], [10.275, 4.537, 2.314], [1.614, 5.617, 3.798], [0.374, 0.703, 4.568], [6.296, 10.401, 6.431], [3.517, 8.853, 8.953], [6.649, 4.082, 1.377], [8.141, 1.118, 2.376], [7.453, 10.625, 10.742], [10.405, 7.467, 7.866]], "Si": [[5.022, 7.372, 1.919], [2.684, 5.193, 7.481], [3.417, 10.195, 9.884], [9.194, 2.138, 6.91], [1.718, 1.105, 3.756], [6.717, 8.921, 5.762], [0.572, 7.379, 6.518], [9.068, 7.01, 6.701], [7.834, 4.402, 8.118], [0.934, 10.501, 1.046], [2.273, 4.303, 3.15], [0.286, 4.634, 1.023], [7.067, 8.135, 2.953], [6.182, 9.55, 10.899]], "Sr": [[8.963, 10.045, 1.482], [6.142, 5.371, 5.442], [10.738, 7.111, 2.816], [5.06, 7.003, 8.485], [3.298, 7.143, 4.685], [10.081, 2.152, 2.882], [1.455, 1.663, 6.766], [10.839, 5.156, 8.908], [2.135, 2.102, 10.854], [7.625, 6.157, 0.379], [9.403, 2.03, 9.952], [7.049, 0.97, 4.526], [3.853, 10.315, 2.189], [10.578, 4.539, 5.266], [0.652, 9.707, 8.903], [6.382, 1.625, 0.853], [2.484, 7.23, 0.033], [3.759, 9.935, 6.677], [10.058, 9.781, 5.288], [5.03, 2.828, 8.074], [7.722, 10.156, 8.345]], "Ta": [[4.084, 2.378, 4.164], [4.863, 4.444, 1.297]]}}, "run_times": ["a learned potential's quench at 7 K/ps in LAMMPS, 4 melts to a run, 4 runs (398 to 400 atoms): 4,390 to 4,455 s each on 4 vCPUs (AMD EPYC).", "a learned potential's quench of 6 small cells in LAMMPS (83 atoms): 165 s on 4 vCPUs (AMD EPYC).", "r²SCAN relaxation, 6 runs (76 to 83 atoms): 48 to 190 s each on 16 vCPUs (AMD EPYC, Intel Xeon).", "r²SCAN single point, 6 runs (76 to 83 atoms): 11 to 15 s each on 16 vCPUs (AMD EPYC).", "HSE06 single point, 6 runs (76 to 83 atoms): 23 to 30 s each on 16 vCPUs (AMD EPYC, Intel Xeon)."]}